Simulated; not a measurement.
{"series": "Covers on the 0.67 nm (010) film of NiSi (MnP type)", "what_changes": "the element on its upper face, at 3.5 atoms per nm²", "about": "These values are gathered from the members' own records, and the series may have further members that aren't given here. A pair of members is compared in the methods that have both. The methods disagree on it if two put it in opposite orders, each by more than any stated margin, and it's otherwise too close to tell if one is within that margin. Signs are counted likewise. A percentage is null where the mean size is within the margin. Agreement between methods doesn't show that they're right.", "quantities": [{"quantity": "the change in the ballistic conductance along [100], in % of the bare film's", "methods_and_checks": ["Plane-wave DFT in VASP, for perfect, free-standing cuts through the crystal, relaxed in r²SCAN, and scaled to each other method's lattice. The cover has one atom in each repeat of the bare film, or 3.5 per nm². It's perfectly ordered, so it changes the bands but scatters nothing. Its atoms lie 5.1 Å apart, in rows that are 5.6 Å apart and run at 0° to [100] and 90° to [001]. Sizes are nominal. The ballistic conductance counts the open channels at 300 K, and isn't a resistivity. It hasn't been checked against measurements."], "members": [{"member": "Cl", "r²SCAN": -29.0, "PBEsol": -27.0, "RPBE": -22.0}, {"member": "F", "r²SCAN": -23.0, "PBEsol": -22.0, "RPBE": -19.0}, {"member": "H", "r²SCAN": -28.0, "PBEsol": -27.0, "RPBE": -23.0}, {"member": "N", "r²SCAN": -37.0, "PBEsol": -36.0, "RPBE": -35.0}, {"member": "O", "r²SCAN": -43.0, "PBEsol": -41.0, "RPBE": -37.0}], "agreement": {"margin": 3.0, "all methods": {"on_each_member's_sign": {"agree": 5, "disagree": 0}, "on_each_pair's_order": {"agree": 7, "disagree": 0, "too_close_to_tell": 3}}, "PBEsol against r²SCAN": {"on_each_member's_sign": {"agree": 5, "disagree": 0}, "on_each_pair's_order": {"agree": 9, "disagree": 0, "too_close_to_tell": 1}, "mean_difference": 1.4, "mean_absolute_difference_as_percent_of_the_mean_size": 4.4, "mean_absolute_difference_in_changes_between_members_as_percent_of_their_mean_size": 6.1}, "RPBE against r²SCAN": {"on_each_member's_sign": {"agree": 5, "disagree": 0}, "on_each_pair's_order": {"agree": 7, "disagree": 0, "too_close_to_tell": 3}, "mean_difference": 4.8, "mean_absolute_difference_as_percent_of_the_mean_size": 15.0, "mean_absolute_difference_in_changes_between_members_as_percent_of_their_mean_size": 24.5}}}, {"quantity": "the change in the ballistic conductance along [001], in % of the bare film's", "methods_and_checks": ["Plane-wave DFT in VASP, for perfect, free-standing cuts through the crystal, relaxed in r²SCAN, and scaled to each other method's lattice. The cover has one atom in each repeat of the bare film, or 3.5 per nm². It's perfectly ordered, so it changes the bands but scatters nothing. Its atoms lie 5.1 Å apart, in rows that are 5.6 Å apart and run at 0° to [100] and 90° to [001]. Sizes are nominal. The ballistic conductance counts the open channels at 300 K, and isn't a resistivity. It hasn't been checked against measurements."], "members": [{"member": "Cl", "r²SCAN": -30.0, "PBEsol": -29.0, "RPBE": -29.0}, {"member": "F", "r²SCAN": -24.0, "PBEsol": -22.0, "RPBE": -25.0}, {"member": "H", "r²SCAN": -29.0, "PBEsol": -29.0, "RPBE": -30.0}, {"member": "N", "r²SCAN": -34.0, "PBEsol": -33.0, "RPBE": -30.0}, {"member": "O", "r²SCAN": -37.0, "PBEsol": -34.0, "RPBE": -29.0}], "agreement": {"margin": 3.0, "all methods": {"on_each_member's_sign": {"agree": 5, "disagree": 0}, "on_each_pair's_order": {"agree": 4, "disagree": 0, "too_close_to_tell": 6}}, "PBEsol against r²SCAN": {"on_each_member's_sign": {"agree": 5, "disagree": 0}, "on_each_pair's_order": {"agree": 8, "disagree": 0, "too_close_to_tell": 2}, "mean_difference": 1.4, "mean_absolute_difference_as_percent_of_the_mean_size": 4.5, "mean_absolute_difference_in_changes_between_members_as_percent_of_their_mean_size": 22.6}, "RPBE against r²SCAN": {"on_each_member's_sign": {"agree": 5, "disagree": 0}, "on_each_pair's_order": {"agree": 4, "disagree": 0, "too_close_to_tell": 6}, "mean_difference": 2.2, "mean_absolute_difference_as_percent_of_the_mean_size": 9.7, "mean_absolute_difference_in_changes_between_members_as_percent_of_their_mean_size": 74.2}}}]}